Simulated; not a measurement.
{"series": "Wet etching by H₃O⁺ (hydrolysis), with 3 further water molecules: Ti(OH)₂–NHTi(OH)₃, with OH or OOH on the centre", "what_changes": "the number of OOH groups on the centre", "about": "These values are gathered from the members' own records, and the series may have further members that aren't given here. A pair of members is compared in the methods that have both. The methods disagree on it if two put it in opposite orders, each by more than any stated margin, and it's otherwise too close to tell if one is within that margin. Signs are counted likewise. A percentage is null where the mean size is within the margin. Agreement between methods doesn't show that they're right.", "quantities": [{"quantity": "the free-energy barrier at 25 °C, in kJ/mol, as the largest rise from the separate reactants, their complex or an intermediate", "methods_and_checks": ["Each cluster is a free molecule, whose name gives the bond that breaks after a dash, or as atoms 1 and 2 of its SMILES, and one step's rate isn't a film's etch rate. The functionals' values are def2-TZVPD single points by PySCF 2.15.1, in SMD water unless another continuum is named, on B3LYP-D4's structures, which a learned potential proposed, and with B3LYP-D4's vibrations. Any CCSD(T) is Psi4 1.11's DLPNO, with MP2's correction to the basis limit and ωB97M-V's solvation. The separate reactants are the cluster alone, and the etchant with its waters, each at 1 mol/L but for water, which is pure. Every method's barrier is along the path whose top is the lowest found by ωB97M-V, though it may start from a minimum beside that path, and every method's highest free energy is on that same path, which needn't be the lowest by the other methods. These calculations missed their check against measurements. ωB97M-V's barriers are 13 kJ/mol (17%) off on average for molecules in water, and order 49 of 53 clearly different pairs rightly, but its differences are about as far off as the measured ones are large. Against films' etch rates it's 27 kJ/mol (30%) off for Si, Ge and their compounds, and 44 (54%) too low for metals' oxides. It orders only 24 of 35 clear pairs of films rightly, and wrongly makes nitride faster than silica in dilute HF, and Ge slower than Si in H₂O₂.", "A metal starts with at most four neighbours here, fewer than it has in many solids, and so may react far more easily than its film. Its levels include its uptake of water, which is taken to be fast, so they aren't like for like with a nonmetal's. It can take up only the case's own few waters, which it shares with any second metal, so it may still have too few.", "Water's own path also runs in such a bath, so a barrier above water's doesn't mean that this etchant slows the step."], "members": [{"member": "Ti(OH)₃–NHTi(OH)₃", "note": "Hydrolysis. The cluster's form has NH₂(Ti)(Ti) and O(Ti) in place of the named form's NH(Ti)(Ti) and OH(Ti), since none was found that is clearly lower by ωB97M-V. Its record lists a doubt.", "ωB97M-V": 30.2, "PBE0-D3(BJ)": 26.0, "r²SCAN-D4": 27.8, "LC-ωPBE-D3(BJ)": 29.7, "ωB97M-V in C-PCM": 31.5}, {"member": "Ti(OOH)(OH)₂–NHTi(OH)₃", "note": "Hydrolysis. The cluster's form has NH₂(Ti)(Ti) and O(Ti) in place of the named form's NH(Ti)(Ti) and OH(Ti), since none was found that is clearly lower by ωB97M-V.", "ωB97M-V": 23.5, "PBE0-D3(BJ)": 21.7, "r²SCAN-D4": 17.6, "LC-ωPBE-D3(BJ)": 32.0, "ωB97M-V in C-PCM": 15.9}], "agreement": {"margin": 4.0, "all methods": {"on_each_member's_sign": {"agree": 2, "disagree": 0}, "on_each_pair's_order": {"agree": 0, "disagree": 0, "too_close_to_tell": 1}}, "PBE0-D3(BJ) against ωB97M-V": {"on_each_member's_sign": {"agree": 2, "disagree": 0}, "on_each_pair's_order": {"agree": 1, "disagree": 0}, "mean_difference": -3.0, "mean_absolute_difference_as_percent_of_the_mean_size": 11.2, "mean_absolute_difference_in_changes_between_members_as_percent_of_their_mean_size": 35.8}, "r²SCAN-D4 against ωB97M-V": {"on_each_member's_sign": {"agree": 2, "disagree": 0}, "on_each_pair's_order": {"agree": 1, "disagree": 0}, "mean_difference": -4.15, "mean_absolute_difference_as_percent_of_the_mean_size": 15.5, "mean_absolute_difference_in_changes_between_members_as_percent_of_their_mean_size": 52.2}, "LC-ωPBE-D3(BJ) against ωB97M-V": {"on_each_member's_sign": {"agree": 2, "disagree": 0}, "on_each_pair's_order": {"agree": 0, "disagree": 0, "too_close_to_tell": 1}, "mean_difference": 4.0, "mean_absolute_difference_as_percent_of_the_mean_size": 16.8, "mean_absolute_difference_in_changes_between_members_as_percent_of_their_mean_size": 134.3}, "ωB97M-V in C-PCM against ωB97M-V": {"on_each_member's_sign": {"agree": 2, "disagree": 0}, "on_each_pair's_order": {"agree": 1, "disagree": 0}, "mean_difference": -3.15, "mean_absolute_difference_as_percent_of_the_mean_size": 16.6, "mean_absolute_difference_in_changes_between_members_as_percent_of_their_mean_size": 132.8}}}, {"quantity": "the path's highest free energy above the separate reactants at 25 °C, in kJ/mol", "methods_and_checks": ["Each cluster is a free molecule, whose name gives the bond that breaks after a dash, or as atoms 1 and 2 of its SMILES, and one step's rate isn't a film's etch rate. The functionals' values are def2-TZVPD single points by PySCF 2.15.1, in SMD water unless another continuum is named, on B3LYP-D4's structures, which a learned potential proposed, and with B3LYP-D4's vibrations. Any CCSD(T) is Psi4 1.11's DLPNO, with MP2's correction to the basis limit and ωB97M-V's solvation. The separate reactants are the cluster alone, and the etchant with its waters, each at 1 mol/L but for water, which is pure. Every method's barrier is along the path whose top is the lowest found by ωB97M-V, though it may start from a minimum beside that path, and every method's highest free energy is on that same path, which needn't be the lowest by the other methods. These calculations missed their check against measurements. ωB97M-V's barriers are 13 kJ/mol (17%) off on average for molecules in water, and order 49 of 53 clearly different pairs rightly, but its differences are about as far off as the measured ones are large. Against films' etch rates it's 27 kJ/mol (30%) off for Si, Ge and their compounds, and 44 (54%) too low for metals' oxides. It orders only 24 of 35 clear pairs of films rightly, and wrongly makes nitride faster than silica in dilute HF, and Ge slower than Si in H₂O₂.", "A metal starts with at most four neighbours here, fewer than it has in many solids, and so may react far more easily than its film. Its levels include its uptake of water, which is taken to be fast, so they aren't like for like with a nonmetal's. It can take up only the case's own few waters, which it shares with any second metal, so it may still have too few.", "Water's own path also runs in such a bath, so a barrier above water's doesn't mean that this etchant slows the step."], "members": [{"member": "Ti(OH)₃–NHTi(OH)₃", "ωB97M-V": -17.1, "PBE0-D3(BJ)": -5.4, "r²SCAN-D4": -14.8, "LC-ωPBE-D3(BJ)": -10.2, "ωB97M-V in C-PCM": -28.0}, {"member": "Ti(OOH)(OH)₂–NHTi(OH)₃", "ωB97M-V": -13.0, "PBE0-D3(BJ)": 6.7, "r²SCAN-D4": -6.7, "LC-ωPBE-D3(BJ)": 2.8, "ωB97M-V in C-PCM": -29.8}], "agreement": {"margin": 4.0, "all methods": {"on_each_member's_sign": {"agree": 1, "disagree": 1}, "on_each_pair's_order": {"agree": 0, "disagree": 0, "too_close_to_tell": 1}}, "PBE0-D3(BJ) against ωB97M-V": {"on_each_member's_sign": {"agree": 1, "disagree": 1}, "on_each_pair's_order": {"agree": 1, "disagree": 0}, "mean_difference": 15.7, "mean_absolute_difference_as_percent_of_the_mean_size": 104.3, "mean_absolute_difference_in_changes_between_members_as_percent_of_their_mean_size": 195.1}, "r²SCAN-D4 against ωB97M-V": {"on_each_member's_sign": {"agree": 2, "disagree": 0}, "on_each_pair's_order": {"agree": 1, "disagree": 0}, "mean_difference": 4.3, "mean_absolute_difference_as_percent_of_the_mean_size": 28.6, "mean_absolute_difference_in_changes_between_members_as_percent_of_their_mean_size": 97.6}, "LC-ωPBE-D3(BJ) against ωB97M-V": {"on_each_member's_sign": {"agree": 1, "disagree": 0, "too_close_to_tell": 1}, "on_each_pair's_order": {"agree": 1, "disagree": 0}, "mean_difference": 11.4, "mean_absolute_difference_as_percent_of_the_mean_size": 75.4, "mean_absolute_difference_in_changes_between_members_as_percent_of_their_mean_size": 217.1}, "ωB97M-V in C-PCM against ωB97M-V": {"on_each_member's_sign": {"agree": 2, "disagree": 0}, "on_each_pair's_order": {"agree": 0, "disagree": 0, "too_close_to_tell": 1}, "mean_difference": -13.8, "mean_absolute_difference_as_percent_of_the_mean_size": 92.0, "mean_absolute_difference_in_changes_between_members_as_percent_of_their_mean_size": 143.9}}}]}